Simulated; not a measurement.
{"formula": "Lu(OH)2Br", "space_group": "Pnma", "property": "band gap", "method": {"name": "HSE06, without phonons or spin–orbit coupling, but for the values that name the coupling", "program": "dft", "known_error": "In our tests on crystals other than halides to which it gave 4 to 6 eV, HSE06 missed 14 measured band gaps by 0.4 eV on average, nearly always too narrow, and 28 edges of absorption by as much, either way."}, "notes": ["The change that spin–orbit coupling makes to the gap is from HSE06 made self-consistent with it."], "structure": {"cell": {"a": 13.178, "b": 3.564, "c": 6.178}, "sites": [["Lu", "4c", 0.0497, 0.25, 0.2494], ["O", "4c", 0.0426, 0.25, 0.6312], ["O", "4c", 0.4236, 0.25, 0.5009], ["H", "4c", 0.1113, 0.25, 0.6879], ["H", "4c", 0.3535, 0.25, 0.4527], ["Br", "4c", 0.2884, 0.25, 0.8973]], "relaxed_in": "r²SCAN+rVV10", "starting_structure": "a guess, made by putting other elements into another crystal's structure, and relaxing or resizing it with learned potentials"}, "values": {"band_gap_eV": 5.42, "gap_type": "direct", "valence_top_at": "Γ", "conduction_bottom_at": "Γ", "least_direct_gap_eV": 5.42, "band_gap_with_spin_orbit_eV": 5.24, "least_direct_gap_with_spin_orbit_eV": 5.24}, "ground_state": {"method": "r²SCAN+rVV10", "program": "dft", "energy_above_hull_meV_per_atom": 0, "band_gap_eV": 4.55, "magnetic_order": "none"}, "run_times": {"this_property": ["HSE06 single point with band energies, 2 runs (24 atoms): 40 s (24 k-points, bands at 2 k-points) and 51 s (18 k-points, bands at 3 k-points) on 16 vCPUs (Intel Xeon).", "r²SCAN+SOC single point with band energies (24 atoms, 24 k-points, with a search for the band edges over many further k-points): 16 s on 16 vCPUs (Intel Xeon).", "HSE06+SOC single point (24 atoms, 18 k-points): 2.6 min on 16 vCPUs (Intel Xeon).", "r²SCAN single point (24 atoms, 30 k-points): 33 s on 4 vCPUs (Intel Xeon).", "r²SCAN single point (24 atoms, 140 k-points): 11 s on 16 vCPUs (Intel Xeon).", "r²SCAN single point with band energies (24 atoms, 30 k-points, bands at 66 k-points): 17 s on 16 vCPUs (Intel Xeon).", "r²SCAN single point with band energies (24 atoms, 30 k-points, bands at 4 k-points): 24 s on 4 vCPUs (Intel Xeon).", "Together these used 81 vCPU-minutes."]}}